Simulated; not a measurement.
{"series": "Thermal ALD from Ni(CH2CHCH2)2 and Si2Cl6 and then H2", "what_changes": "the film or its face", "about": "These values are gathered from the members' own records, and the series may have further members that aren't given here. A pair of members is compared in the methods that have both. The methods disagree on it if two put it in opposite orders, each by more than any stated margin, and it's otherwise too close to tell if one is within that margin. Signs are counted likewise. A percentage is null where the mean size is within the margin. Agreement between methods doesn't show that they're right.", "quantities": [{"quantity": "the lowest temperature at which the precursor by itself goes on depositing its metal, or a carbide, nitride, oxide or phosphide of it, in K", "methods_and_checks": ["Our own mean-field simulations of thermal ALD on one face of the film, every 25 °C from 50 to 650 °C, with rate constants from plane-wave DFT: rev-vdW-DF2's structures and vibrations, and each functional's single points. Doses are 10 Pa of the precursor for 2 s and 100 Pa of each co-reactant for 10 s. optB88-vdW is close kin to rev-vdW-DF2, and RPBE has no dispersion, which can give a molecule a false barrier to landing. The model has only the film's own surface and buries free carbon only where a quantity says so, so it can miss the decomposition that ends a real window. It assumes that by-products never return, so that an uphill cycle can run, that a dose of Si or B limits itself, and that just one layer of a compound film can react in a cycle, and mixes freely. It also assumes that H and a co-reactant's own species don't crowd the precursor's, though in DFT's layers they do. Many windows rest on that, so a note gives rev-vdW-DF2's value with shared crowding where it differs. Each cycle has its own list of steps, whose choice can change a carbon-bearing precursor's growth hundreds of times, and decide whether there is any. A full layer can jam, since a step's products need their whole size in it, which can give a false lack of growth. Growth can be very sensitive to those sizes: making one residue 7% smaller cut one cycle's a hundredfold, and giving fragments that differ only in H their own sizes, in place of one, moved some onsets by over 200 K, in several functionals alike. Growth counts as the film's where it's near its composition, the precursor doesn't go on depositing with its residues, and no one foreign solid stays favoured, with over one atom a nm² of its foreign elements on the face, through all the doses (in unlimited growth, the precursor's) of the last cycle, or of most of the last ones where they swing. One usually is after some dose, so a real film may be impure. Growth doesn't count as self-limited where a longer dose of the precursor, or of a co-reactant with Al or Zn, was found to raise the deposit steeply, to several layers. All four functionals put every checked deposition from a halide, a carbonyl or RuO4 too far uphill, by about half of its enthalpy's mean size, so a lack of growth, or etching, may be false even where they agree. This model missed our pass mark against published processes (70% of each outcome right, and temperatures within 50 K, better than guessing their median and 75% in order). So did an earlier version, whose cases guided its changes. It ran at its own doses, on flat faces, and is fitted to no case, but wasn't built blind to any. Growth counted, self-limited or not, at any temperature that the paper tried, unless one foreign solid stayed favoured. The figures are rev-vdW-DF2's. Its new cases are too few for a pass. Of 6 processes that grew the metal, it grew it in 3, but all of those are just old cases with one more dose. In 6 that grew an oxide or a nitride, it grew no metal, but nothing else either. For 7 precursors, its temperatures of decomposition were a mean 219 K from the published ones (42% of the absolute temperature; +162 K with its sign), or 120 K (23%; +40 K) if their carbon can become graphite, against 85 K for guessing their median. Many of the published ones are only upper bounds, and one is disputed. On the old cases, which are no test of the changes, it grew the metal in 19 of the 24 that did (RPBE in 4, and rev-vdW-DF2 in 2 if every adsorbate crowds every other), and wrongly in 3 of the 11 that didn't. It was off by 78 K (16%; +58 K) in 18 lowest reported temperatures of growth, against 47 K for guessing, and by 267 K (50%; +255 K) in 8 of decomposition, or 126 K (24%; +37 K) with graphite, against 86 K. Temperatures outside 50 to 650 °C count as those ends, and without graphite 9 of the 15 precursors didn't decompose below 650 °C. Most of the processes that grew the metal burn the ligands of Ru, Rh or Ir, and none confirms the model's growth from a chloride, or of a silicide or an aluminide. The model also missed our pass mark on published processes for Co, Cu, Ni, Pt, W and four nitrides, with no silicide or aluminide among them. They were listed beforehand, but the model was then changed after runs on closely related cycles, and a few weren't calculated. In rev-vdW-DF2 it grew the metal in 13 of 15 that did (7 if every adsorbate crowds every other, and 4 in RPBE), though two of those were only a Cu precursor's own decomposition. The count stayed at 13 until more of nitrogen's steps were added, which made it 14, but that came after these results had been seen, so the gain is no test. It grew the metal in just 2 of 12 more that had been set aside as poorer tests. It grew a conducting nitride in 2 of 10 that did, and only from 450 °C. Of 28 that gave an oxide, another nitride or nothing, it wrongly grew the conductor in 11 (4 with that crowding), and nothing in 14. With O₂ or O₃ as the only co-reactant, all 12 processes of Co, Cu, Ni and W really gave oxides, but it gave the metal in 7. It was off by a mean 122 K (23% of the absolute temperature; +89 K with its sign) in 11 lowest reported temperatures of growth, most of all on the nitrides, against 79 K for guessing their median. In 11 temperatures of decomposition, many only bounds and none on Cu or Ni, it was off by 264 K (51%; +264 K), or 135 K (26%; +84 K) with graphite, against 66 K. Those figures count as 650 °C the 2 that didn't grow below that, and the 7 that didn't decompose (1 with graphite)."], "members": [{"member": "NiSi(010)", "note": "With shared crowding, 523 K. Any metal from the precursor by itself grows at this compound face's rates, though it would soon cover the face, so such growth may be false. As the precursor lands, a ligand already lets go of much of its hold on the metal, so its binding includes that, and its first barriers aren't those of the whole molecule. Whether a search finds such a form is partly chance, and can make similar precursors' binding differ by over 2 eV. The precursor's carbon has no sink in the model's main runs, so any that stays shuts the face, and limits the growth by assumption. A lack of deposition by the precursor alone, or a window's upper end, is therefore no sign that it's stable. In the other limit, if its carbon can also become graphite with no barrier, which may be too easy, the precursor alone first goes on depositing at 150 °C in rev-vdW-DF2. Only bare C atoms and chains become graphite, so any other fragments can jam the face, and delay that by over 100 K. Near or below the simulated amounts of Ni*, DFT's layers rebuild the face or react, so their saturation is unsure, and a real face may go on reacting.", "rev-vdW-DF2": 448.0, "r²SCAN+rVV10": 498.0, "optB88-vdW": 473.0, "RPBE": 473.0}, {"member": "NiSi(111)", "note": "With shared crowding, 673 K. Any metal from the precursor by itself grows at this compound face's rates, though it would soon cover the face, so such growth may be false. The precursor's carbon has no sink in the model's main runs, so any that stays shuts the face, and limits the growth by assumption. A lack of deposition by the precursor alone, or a window's upper end, is therefore no sign that it's stable. In the other limit, if its carbon can also become graphite with no barrier, which may be too easy, the precursor alone first goes on depositing at 325 °C in rev-vdW-DF2. Only bare C atoms and chains become graphite, so any other fragments can jam the face, and delay that by over 100 K.", "rev-vdW-DF2": 573.0, "r²SCAN+rVV10": 598.0, "optB88-vdW": 598.0, "RPBE": 648.0}, {"member": "NiSi₂(111)", "note": "With shared crowding, 548 K. Any metal from the precursor by itself grows at this compound face's rates, though it would soon cover the face, so such growth may be false. The precursor's carbon has no sink in the model's main runs, so any that stays shuts the face, and limits the growth by assumption. A lack of deposition by the precursor alone, or a window's upper end, is therefore no sign that it's stable. In the other limit, if its carbon can also become graphite with no barrier, which may be too easy, the precursor alone first goes on depositing at 250 °C in rev-vdW-DF2. Only bare C atoms and chains become graphite, so any other fragments can jam the face, and delay that by over 100 K. Near or below the simulated amounts of Ni* and CH2CHCH2*, DFT's layers rebuild the face or react, so their saturation is unsure, and a real face may go on reacting.", "rev-vdW-DF2": 523.0, "r²SCAN+rVV10": 523.0, "optB88-vdW": 523.0, "RPBE": 498.0}, {"member": "δ-Ni₂Si(100)", "note": "With shared crowding, 323 K. Any metal from the precursor by itself grows at this compound face's rates, though it would soon cover the face, so such growth may be false. At 200 °C in optB88-vdW the deposit rises in step with the precursor's dose, though the precursor alone deposits almost nothing. That run has only the shared steps, and may crowd the precursor's own O, N or Si differently, so either result may be false. As the precursor lands, a ligand already lets go of much of its hold on the metal, so its binding includes that, and its first barriers aren't those of the whole molecule. Whether a search finds such a form is partly chance, and can make similar precursors' binding differ by over 2 eV. The precursor's carbon has no sink in the model's main runs, so any that stays shuts the face, and limits the growth by assumption. A lack of deposition by the precursor alone, or a window's upper end, is therefore no sign that it's stable. In the other limit, if its carbon can also become graphite with no barrier, which may be too easy, the precursor alone first goes on depositing at 125 °C in rev-vdW-DF2. Only bare C atoms and chains become graphite, so any other fragments can jam the face, and delay that by over 100 K.", "rev-vdW-DF2": 398.0, "r²SCAN+rVV10": 423.0, "optB88-vdW": 398.0, "RPBE": 373.0}], "agreement": {"margin": 25.0, "all methods but RPBE": {"on_each_member's_sign": {"agree": 4, "disagree": 0}, "on_each_pair's_order": {"agree": 5, "disagree": 0, "too_close_to_tell": 1}}, "all methods": {"on_each_member's_sign": {"agree": 4, "disagree": 0}, "on_each_pair's_order": {"agree": 5, "disagree": 0, "too_close_to_tell": 1}}, "r²SCAN+rVV10 against rev-vdW-DF2": {"on_each_member's_sign": {"agree": 4, "disagree": 0}, "on_each_pair's_order": {"agree": 5, "disagree": 0, "too_close_to_tell": 1}, "mean_difference": 25.0, "mean_absolute_difference_as_percent_of_the_mean_size": 5.1, "mean_absolute_difference_in_changes_between_members_as_percent_of_their_mean_size": 25.0}, "optB88-vdW against rev-vdW-DF2": {"on_each_member's_sign": {"agree": 4, "disagree": 0}, "on_each_pair's_order": {"agree": 6, "disagree": 0}, "mean_difference": 12.5, "mean_absolute_difference_as_percent_of_the_mean_size": 2.6, "mean_absolute_difference_in_changes_between_members_as_percent_of_their_mean_size": 16.7}, "RPBE against rev-vdW-DF2": {"on_each_member's_sign": {"agree": 4, "disagree": 0}, "on_each_pair's_order": {"agree": 5, "disagree": 0, "too_close_to_tell": 1}, "mean_difference": 12.5, "mean_absolute_difference_as_percent_of_the_mean_size": 7.7, "mean_absolute_difference_in_changes_between_members_as_percent_of_their_mean_size": 58.3}}}, {"quantity": "the lowest temperature at which one dose of the precursor by itself leaves a C atom a nm² in broken ligands, in K", "methods_and_checks": ["Our own mean-field simulations of thermal ALD on one face of the film, every 25 °C from 50 to 650 °C, with rate constants from plane-wave DFT: rev-vdW-DF2's structures and vibrations, and each functional's single points. Doses are 10 Pa of the precursor for 2 s and 100 Pa of each co-reactant for 10 s. optB88-vdW is close kin to rev-vdW-DF2, and RPBE has no dispersion, which can give a molecule a false barrier to landing. The model has only the film's own surface and buries free carbon only where a quantity says so, so it can miss the decomposition that ends a real window. It assumes that by-products never return, so that an uphill cycle can run, that a dose of Si or B limits itself, and that just one layer of a compound film can react in a cycle, and mixes freely. It also assumes that H and a co-reactant's own species don't crowd the precursor's, though in DFT's layers they do. Many windows rest on that, so a note gives rev-vdW-DF2's value with shared crowding where it differs. Each cycle has its own list of steps, whose choice can change a carbon-bearing precursor's growth hundreds of times, and decide whether there is any. A full layer can jam, since a step's products need their whole size in it, which can give a false lack of growth. Growth can be very sensitive to those sizes: making one residue 7% smaller cut one cycle's a hundredfold, and giving fragments that differ only in H their own sizes, in place of one, moved some onsets by over 200 K, in several functionals alike. Growth counts as the film's where it's near its composition, the precursor doesn't go on depositing with its residues, and no one foreign solid stays favoured, with over one atom a nm² of its foreign elements on the face, through all the doses (in unlimited growth, the precursor's) of the last cycle, or of most of the last ones where they swing. One usually is after some dose, so a real film may be impure. Growth doesn't count as self-limited where a longer dose of the precursor, or of a co-reactant with Al or Zn, was found to raise the deposit steeply, to several layers. All four functionals put every checked deposition from a halide, a carbonyl or RuO4 too far uphill, by about half of its enthalpy's mean size, so a lack of growth, or etching, may be false even where they agree. This model missed our pass mark against published processes (70% of each outcome right, and temperatures within 50 K, better than guessing their median and 75% in order). So did an earlier version, whose cases guided its changes. It ran at its own doses, on flat faces, and is fitted to no case, but wasn't built blind to any. Growth counted, self-limited or not, at any temperature that the paper tried, unless one foreign solid stayed favoured. The figures are rev-vdW-DF2's. Its new cases are too few for a pass. Of 6 processes that grew the metal, it grew it in 3, but all of those are just old cases with one more dose. In 6 that grew an oxide or a nitride, it grew no metal, but nothing else either. For 7 precursors, its temperatures of decomposition were a mean 219 K from the published ones (42% of the absolute temperature; +162 K with its sign), or 120 K (23%; +40 K) if their carbon can become graphite, against 85 K for guessing their median. Many of the published ones are only upper bounds, and one is disputed. On the old cases, which are no test of the changes, it grew the metal in 19 of the 24 that did (RPBE in 4, and rev-vdW-DF2 in 2 if every adsorbate crowds every other), and wrongly in 3 of the 11 that didn't. It was off by 78 K (16%; +58 K) in 18 lowest reported temperatures of growth, against 47 K for guessing, and by 267 K (50%; +255 K) in 8 of decomposition, or 126 K (24%; +37 K) with graphite, against 86 K. Temperatures outside 50 to 650 °C count as those ends, and without graphite 9 of the 15 precursors didn't decompose below 650 °C. Most of the processes that grew the metal burn the ligands of Ru, Rh or Ir, and none confirms the model's growth from a chloride, or of a silicide or an aluminide. The model also missed our pass mark on published processes for Co, Cu, Ni, Pt, W and four nitrides, with no silicide or aluminide among them. They were listed beforehand, but the model was then changed after runs on closely related cycles, and a few weren't calculated. In rev-vdW-DF2 it grew the metal in 13 of 15 that did (7 if every adsorbate crowds every other, and 4 in RPBE), though two of those were only a Cu precursor's own decomposition. The count stayed at 13 until more of nitrogen's steps were added, which made it 14, but that came after these results had been seen, so the gain is no test. It grew the metal in just 2 of 12 more that had been set aside as poorer tests. It grew a conducting nitride in 2 of 10 that did, and only from 450 °C. Of 28 that gave an oxide, another nitride or nothing, it wrongly grew the conductor in 11 (4 with that crowding), and nothing in 14. With O₂ or O₃ as the only co-reactant, all 12 processes of Co, Cu, Ni and W really gave oxides, but it gave the metal in 7. It was off by a mean 122 K (23% of the absolute temperature; +89 K with its sign) in 11 lowest reported temperatures of growth, most of all on the nitrides, against 79 K for guessing their median. In 11 temperatures of decomposition, many only bounds and none on Cu or Ni, it was off by 264 K (51%; +264 K), or 135 K (26%; +84 K) with graphite, against 66 K. Those figures count as 650 °C the 2 that didn't grow below that, and the 7 that didn't decompose (1 with graphite)."], "members": [{"member": "NiSi(010)", "note": "Perhaps lower in rev-vdW-DF2, r²SCAN+rVV10, optB88-vdW and RPBE. With shared crowding, 373 K. Any metal from the precursor by itself grows at this compound face's rates, though it would soon cover the face, so such growth may be false. As the precursor lands, a ligand already lets go of much of its hold on the metal, so its binding includes that, and its first barriers aren't those of the whole molecule. Whether a search finds such a form is partly chance, and can make similar precursors' binding differ by over 2 eV. The precursor's carbon has no sink in the model's main runs, so any that stays shuts the face, and limits the growth by assumption. A lack of deposition by the precursor alone, or a window's upper end, is therefore no sign that it's stable. In the other limit, if its carbon can also become graphite with no barrier, which may be too easy, the precursor alone first goes on depositing at 150 °C in rev-vdW-DF2. Only bare C atoms and chains become graphite, so any other fragments can jam the face, and delay that by over 100 K. Near or below the simulated amounts of Ni*, DFT's layers rebuild the face or react, so their saturation is unsure, and a real face may go on reacting.", "rev-vdW-DF2": 323.0, "r²SCAN+rVV10": 323.0, "optB88-vdW": 323.0, "RPBE": 323.0}, {"member": "NiSi(111)", "note": "Perhaps lower in rev-vdW-DF2, r²SCAN+rVV10, optB88-vdW and RPBE. With shared crowding, 548 K. Any metal from the precursor by itself grows at this compound face's rates, though it would soon cover the face, so such growth may be false. The precursor's carbon has no sink in the model's main runs, so any that stays shuts the face, and limits the growth by assumption. A lack of deposition by the precursor alone, or a window's upper end, is therefore no sign that it's stable. In the other limit, if its carbon can also become graphite with no barrier, which may be too easy, the precursor alone first goes on depositing at 325 °C in rev-vdW-DF2. Only bare C atoms and chains become graphite, so any other fragments can jam the face, and delay that by over 100 K.", "rev-vdW-DF2": 323.0, "r²SCAN+rVV10": 323.0, "optB88-vdW": 323.0, "RPBE": 323.0}, {"member": "NiSi₂(111)", "note": "Perhaps lower in rev-vdW-DF2, r²SCAN+rVV10, optB88-vdW and RPBE. With shared crowding, 473 K. Any metal from the precursor by itself grows at this compound face's rates, though it would soon cover the face, so such growth may be false. The precursor's carbon has no sink in the model's main runs, so any that stays shuts the face, and limits the growth by assumption. A lack of deposition by the precursor alone, or a window's upper end, is therefore no sign that it's stable. In the other limit, if its carbon can also become graphite with no barrier, which may be too easy, the precursor alone first goes on depositing at 250 °C in rev-vdW-DF2. Only bare C atoms and chains become graphite, so any other fragments can jam the face, and delay that by over 100 K. Near or below the simulated amounts of Ni* and CH2CHCH2*, DFT's layers rebuild the face or react, so their saturation is unsure, and a real face may go on reacting.", "rev-vdW-DF2": 323.0, "r²SCAN+rVV10": 323.0, "optB88-vdW": 323.0, "RPBE": 323.0}, {"member": "δ-Ni₂Si(100)", "note": "Perhaps lower in rev-vdW-DF2, r²SCAN+rVV10, optB88-vdW and RPBE. Any metal from the precursor by itself grows at this compound face's rates, though it would soon cover the face, so such growth may be false. At 200 °C in optB88-vdW the deposit rises in step with the precursor's dose, though the precursor alone deposits almost nothing. That run has only the shared steps, and may crowd the precursor's own O, N or Si differently, so either result may be false. As the precursor lands, a ligand already lets go of much of its hold on the metal, so its binding includes that, and its first barriers aren't those of the whole molecule. Whether a search finds such a form is partly chance, and can make similar precursors' binding differ by over 2 eV. The precursor's carbon has no sink in the model's main runs, so any that stays shuts the face, and limits the growth by assumption. A lack of deposition by the precursor alone, or a window's upper end, is therefore no sign that it's stable. In the other limit, if its carbon can also become graphite with no barrier, which may be too easy, the precursor alone first goes on depositing at 125 °C in rev-vdW-DF2. Only bare C atoms and chains become graphite, so any other fragments can jam the face, and delay that by over 100 K.", "rev-vdW-DF2": 323.0, "r²SCAN+rVV10": 323.0, "optB88-vdW": 323.0, "RPBE": 323.0}], "agreement": {"margin": 25.0, "all methods but RPBE": {"on_each_member's_sign": {"agree": 4, "disagree": 0}, "on_each_pair's_order": {"agree": 0, "disagree": 0, "too_close_to_tell": 6}}, "all methods": {"on_each_member's_sign": {"agree": 4, "disagree": 0}, "on_each_pair's_order": {"agree": 0, "disagree": 0, "too_close_to_tell": 6}}, "r²SCAN+rVV10 against rev-vdW-DF2": {"on_each_member's_sign": {"agree": 4, "disagree": 0}, "on_each_pair's_order": {"agree": 0, "disagree": 0, "too_close_to_tell": 6}, "mean_difference": 0.0, "mean_absolute_difference_as_percent_of_the_mean_size": 0.0, "mean_absolute_difference_in_changes_between_members_as_percent_of_their_mean_size": null}, "optB88-vdW against rev-vdW-DF2": {"on_each_member's_sign": {"agree": 4, "disagree": 0}, "on_each_pair's_order": {"agree": 0, "disagree": 0, "too_close_to_tell": 6}, "mean_difference": 0.0, "mean_absolute_difference_as_percent_of_the_mean_size": 0.0, "mean_absolute_difference_in_changes_between_members_as_percent_of_their_mean_size": null}, "RPBE against rev-vdW-DF2": {"on_each_member's_sign": {"agree": 4, "disagree": 0}, "on_each_pair's_order": {"agree": 0, "disagree": 0, "too_close_to_tell": 6}, "mean_difference": 0.0, "mean_absolute_difference_as_percent_of_the_mean_size": 0.0, "mean_absolute_difference_in_changes_between_members_as_percent_of_their_mean_size": null}}}, {"quantity": "the lowest temperature at which the precursor by itself goes on depositing if its carbon can also become graphite with no barrier, in K", "methods_and_checks": ["Our own mean-field simulations of thermal ALD on one face of the film, every 25 °C from 50 to 650 °C, with rate constants from plane-wave DFT: rev-vdW-DF2's structures and vibrations, and each functional's single points. Doses are 10 Pa of the precursor for 2 s and 100 Pa of each co-reactant for 10 s. optB88-vdW is close kin to rev-vdW-DF2, and RPBE has no dispersion, which can give a molecule a false barrier to landing. The model has only the film's own surface and buries free carbon only where a quantity says so, so it can miss the decomposition that ends a real window. It assumes that by-products never return, so that an uphill cycle can run, that a dose of Si or B limits itself, and that just one layer of a compound film can react in a cycle, and mixes freely. It also assumes that H and a co-reactant's own species don't crowd the precursor's, though in DFT's layers they do. Many windows rest on that, so a note gives rev-vdW-DF2's value with shared crowding where it differs. Each cycle has its own list of steps, whose choice can change a carbon-bearing precursor's growth hundreds of times, and decide whether there is any. A full layer can jam, since a step's products need their whole size in it, which can give a false lack of growth. Growth can be very sensitive to those sizes: making one residue 7% smaller cut one cycle's a hundredfold, and giving fragments that differ only in H their own sizes, in place of one, moved some onsets by over 200 K, in several functionals alike. Growth counts as the film's where it's near its composition, the precursor doesn't go on depositing with its residues, and no one foreign solid stays favoured, with over one atom a nm² of its foreign elements on the face, through all the doses (in unlimited growth, the precursor's) of the last cycle, or of most of the last ones where they swing. One usually is after some dose, so a real film may be impure. Growth doesn't count as self-limited where a longer dose of the precursor, or of a co-reactant with Al or Zn, was found to raise the deposit steeply, to several layers. All four functionals put every checked deposition from a halide, a carbonyl or RuO4 too far uphill, by about half of its enthalpy's mean size, so a lack of growth, or etching, may be false even where they agree. This model missed our pass mark against published processes (70% of each outcome right, and temperatures within 50 K, better than guessing their median and 75% in order). So did an earlier version, whose cases guided its changes. It ran at its own doses, on flat faces, and is fitted to no case, but wasn't built blind to any. Growth counted, self-limited or not, at any temperature that the paper tried, unless one foreign solid stayed favoured. The figures are rev-vdW-DF2's. Its new cases are too few for a pass. Of 6 processes that grew the metal, it grew it in 3, but all of those are just old cases with one more dose. In 6 that grew an oxide or a nitride, it grew no metal, but nothing else either. For 7 precursors, its temperatures of decomposition were a mean 219 K from the published ones (42% of the absolute temperature; +162 K with its sign), or 120 K (23%; +40 K) if their carbon can become graphite, against 85 K for guessing their median. Many of the published ones are only upper bounds, and one is disputed. On the old cases, which are no test of the changes, it grew the metal in 19 of the 24 that did (RPBE in 4, and rev-vdW-DF2 in 2 if every adsorbate crowds every other), and wrongly in 3 of the 11 that didn't. It was off by 78 K (16%; +58 K) in 18 lowest reported temperatures of growth, against 47 K for guessing, and by 267 K (50%; +255 K) in 8 of decomposition, or 126 K (24%; +37 K) with graphite, against 86 K. Temperatures outside 50 to 650 °C count as those ends, and without graphite 9 of the 15 precursors didn't decompose below 650 °C. Most of the processes that grew the metal burn the ligands of Ru, Rh or Ir, and none confirms the model's growth from a chloride, or of a silicide or an aluminide. The model also missed our pass mark on published processes for Co, Cu, Ni, Pt, W and four nitrides, with no silicide or aluminide among them. They were listed beforehand, but the model was then changed after runs on closely related cycles, and a few weren't calculated. In rev-vdW-DF2 it grew the metal in 13 of 15 that did (7 if every adsorbate crowds every other, and 4 in RPBE), though two of those were only a Cu precursor's own decomposition. The count stayed at 13 until more of nitrogen's steps were added, which made it 14, but that came after these results had been seen, so the gain is no test. It grew the metal in just 2 of 12 more that had been set aside as poorer tests. It grew a conducting nitride in 2 of 10 that did, and only from 450 °C. Of 28 that gave an oxide, another nitride or nothing, it wrongly grew the conductor in 11 (4 with that crowding), and nothing in 14. With O₂ or O₃ as the only co-reactant, all 12 processes of Co, Cu, Ni and W really gave oxides, but it gave the metal in 7. It was off by a mean 122 K (23% of the absolute temperature; +89 K with its sign) in 11 lowest reported temperatures of growth, most of all on the nitrides, against 79 K for guessing their median. In 11 temperatures of decomposition, many only bounds and none on Cu or Ni, it was off by 264 K (51%; +264 K), or 135 K (26%; +84 K) with graphite, against 66 K. Those figures count as 650 °C the 2 that didn't grow below that, and the 7 that didn't decompose (1 with graphite)."], "members": [{"member": "NiSi(010)", "note": "With shared crowding, 523 K. Any metal from the precursor by itself grows at this compound face's rates, though it would soon cover the face, so such growth may be false. As the precursor lands, a ligand already lets go of much of its hold on the metal, so its binding includes that, and its first barriers aren't those of the whole molecule. Whether a search finds such a form is partly chance, and can make similar precursors' binding differ by over 2 eV. The precursor's carbon has no sink in the model's main runs, so any that stays shuts the face, and limits the growth by assumption. A lack of deposition by the precursor alone, or a window's upper end, is therefore no sign that it's stable. In the other limit, if its carbon can also become graphite with no barrier, which may be too easy, the precursor alone first goes on depositing at 150 °C in rev-vdW-DF2. Only bare C atoms and chains become graphite, so any other fragments can jam the face, and delay that by over 100 K. Near or below the simulated amounts of Ni*, DFT's layers rebuild the face or react, so their saturation is unsure, and a real face may go on reacting.", "rev-vdW-DF2": 423.0, "r²SCAN+rVV10": 448.0, "optB88-vdW": 423.0, "RPBE": 498.0}, {"member": "NiSi(111)", "note": "With shared crowding, 673 K. Any metal from the precursor by itself grows at this compound face's rates, though it would soon cover the face, so such growth may be false. The precursor's carbon has no sink in the model's main runs, so any that stays shuts the face, and limits the growth by assumption. A lack of deposition by the precursor alone, or a window's upper end, is therefore no sign that it's stable. In the other limit, if its carbon can also become graphite with no barrier, which may be too easy, the precursor alone first goes on depositing at 325 °C in rev-vdW-DF2. Only bare C atoms and chains become graphite, so any other fragments can jam the face, and delay that by over 100 K.", "rev-vdW-DF2": 598.0, "r²SCAN+rVV10": 598.0, "optB88-vdW": 598.0, "RPBE": 623.0}, {"member": "NiSi₂(111)", "note": "With shared crowding, 548 K. Any metal from the precursor by itself grows at this compound face's rates, though it would soon cover the face, so such growth may be false. The precursor's carbon has no sink in the model's main runs, so any that stays shuts the face, and limits the growth by assumption. A lack of deposition by the precursor alone, or a window's upper end, is therefore no sign that it's stable. In the other limit, if its carbon can also become graphite with no barrier, which may be too easy, the precursor alone first goes on depositing at 250 °C in rev-vdW-DF2. Only bare C atoms and chains become graphite, so any other fragments can jam the face, and delay that by over 100 K. Near or below the simulated amounts of Ni* and CH2CHCH2*, DFT's layers rebuild the face or react, so their saturation is unsure, and a real face may go on reacting.", "rev-vdW-DF2": 523.0, "r²SCAN+rVV10": 523.0, "optB88-vdW": 523.0, "RPBE": 498.0}, {"member": "δ-Ni₂Si(100)", "note": "With shared crowding, 323 K. Any metal from the precursor by itself grows at this compound face's rates, though it would soon cover the face, so such growth may be false. At 200 °C in optB88-vdW the deposit rises in step with the precursor's dose, though the precursor alone deposits almost nothing. That run has only the shared steps, and may crowd the precursor's own O, N or Si differently, so either result may be false. As the precursor lands, a ligand already lets go of much of its hold on the metal, so its binding includes that, and its first barriers aren't those of the whole molecule. Whether a search finds such a form is partly chance, and can make similar precursors' binding differ by over 2 eV. The precursor's carbon has no sink in the model's main runs, so any that stays shuts the face, and limits the growth by assumption. A lack of deposition by the precursor alone, or a window's upper end, is therefore no sign that it's stable. In the other limit, if its carbon can also become graphite with no barrier, which may be too easy, the precursor alone first goes on depositing at 125 °C in rev-vdW-DF2. Only bare C atoms and chains become graphite, so any other fragments can jam the face, and delay that by over 100 K.", "rev-vdW-DF2": 398.0, "r²SCAN+rVV10": 423.0, "optB88-vdW": 398.0, "RPBE": 373.0}], "agreement": {"margin": 25.0, "all methods but RPBE": {"on_each_member's_sign": {"agree": 4, "disagree": 0}, "on_each_pair's_order": {"agree": 5, "disagree": 0, "too_close_to_tell": 1}}, "all methods": {"on_each_member's_sign": {"agree": 4, "disagree": 0}, "on_each_pair's_order": {"agree": 4, "disagree": 0, "too_close_to_tell": 2}}, "r²SCAN+rVV10 against rev-vdW-DF2": {"on_each_member's_sign": {"agree": 4, "disagree": 0}, "on_each_pair's_order": {"agree": 5, "disagree": 0, "too_close_to_tell": 1}, "mean_difference": 12.5, "mean_absolute_difference_as_percent_of_the_mean_size": 2.6, "mean_absolute_difference_in_changes_between_members_as_percent_of_their_mean_size": 14.3}, "optB88-vdW against rev-vdW-DF2": {"on_each_member's_sign": {"agree": 4, "disagree": 0}, "on_each_pair's_order": {"agree": 5, "disagree": 0, "too_close_to_tell": 1}, "mean_difference": 0.0, "mean_absolute_difference_as_percent_of_the_mean_size": 0.0, "mean_absolute_difference_in_changes_between_members_as_percent_of_their_mean_size": 0.0}, "RPBE against rev-vdW-DF2": {"on_each_member's_sign": {"agree": 4, "disagree": 0}, "on_each_pair's_order": {"agree": 4, "disagree": 0, "too_close_to_tell": 2}, "mean_difference": 12.5, "mean_absolute_difference_as_percent_of_the_mean_size": 7.7, "mean_absolute_difference_in_changes_between_members_as_percent_of_their_mean_size": 50.0}}}, {"quantity": "the width of the film's window of self-limited growth up to 400 °C, in K (25 for each temperature in it)", "methods_and_checks": ["Our own mean-field simulations of thermal ALD on one face of the film, every 25 °C from 50 to 650 °C, with rate constants from plane-wave DFT: rev-vdW-DF2's structures and vibrations, and each functional's single points. Doses are 10 Pa of the precursor for 2 s and 100 Pa of each co-reactant for 10 s. optB88-vdW is close kin to rev-vdW-DF2, and RPBE has no dispersion, which can give a molecule a false barrier to landing. The model has only the film's own surface and buries free carbon only where a quantity says so, so it can miss the decomposition that ends a real window. It assumes that by-products never return, so that an uphill cycle can run, that a dose of Si or B limits itself, and that just one layer of a compound film can react in a cycle, and mixes freely. It also assumes that H and a co-reactant's own species don't crowd the precursor's, though in DFT's layers they do. Many windows rest on that, so a note gives rev-vdW-DF2's value with shared crowding where it differs. Each cycle has its own list of steps, whose choice can change a carbon-bearing precursor's growth hundreds of times, and decide whether there is any. A full layer can jam, since a step's products need their whole size in it, which can give a false lack of growth. Growth can be very sensitive to those sizes: making one residue 7% smaller cut one cycle's a hundredfold, and giving fragments that differ only in H their own sizes, in place of one, moved some onsets by over 200 K, in several functionals alike. Growth counts as the film's where it's near its composition, the precursor doesn't go on depositing with its residues, and no one foreign solid stays favoured, with over one atom a nm² of its foreign elements on the face, through all the doses (in unlimited growth, the precursor's) of the last cycle, or of most of the last ones where they swing. One usually is after some dose, so a real film may be impure. Growth doesn't count as self-limited where a longer dose of the precursor, or of a co-reactant with Al or Zn, was found to raise the deposit steeply, to several layers. All four functionals put every checked deposition from a halide, a carbonyl or RuO4 too far uphill, by about half of its enthalpy's mean size, so a lack of growth, or etching, may be false even where they agree. This model missed our pass mark against published processes (70% of each outcome right, and temperatures within 50 K, better than guessing their median and 75% in order). So did an earlier version, whose cases guided its changes. It ran at its own doses, on flat faces, and is fitted to no case, but wasn't built blind to any. Growth counted, self-limited or not, at any temperature that the paper tried, unless one foreign solid stayed favoured. The figures are rev-vdW-DF2's. Its new cases are too few for a pass. Of 6 processes that grew the metal, it grew it in 3, but all of those are just old cases with one more dose. In 6 that grew an oxide or a nitride, it grew no metal, but nothing else either. For 7 precursors, its temperatures of decomposition were a mean 219 K from the published ones (42% of the absolute temperature; +162 K with its sign), or 120 K (23%; +40 K) if their carbon can become graphite, against 85 K for guessing their median. Many of the published ones are only upper bounds, and one is disputed. On the old cases, which are no test of the changes, it grew the metal in 19 of the 24 that did (RPBE in 4, and rev-vdW-DF2 in 2 if every adsorbate crowds every other), and wrongly in 3 of the 11 that didn't. It was off by 78 K (16%; +58 K) in 18 lowest reported temperatures of growth, against 47 K for guessing, and by 267 K (50%; +255 K) in 8 of decomposition, or 126 K (24%; +37 K) with graphite, against 86 K. Temperatures outside 50 to 650 °C count as those ends, and without graphite 9 of the 15 precursors didn't decompose below 650 °C. Most of the processes that grew the metal burn the ligands of Ru, Rh or Ir, and none confirms the model's growth from a chloride, or of a silicide or an aluminide. The model also missed our pass mark on published processes for Co, Cu, Ni, Pt, W and four nitrides, with no silicide or aluminide among them. They were listed beforehand, but the model was then changed after runs on closely related cycles, and a few weren't calculated. In rev-vdW-DF2 it grew the metal in 13 of 15 that did (7 if every adsorbate crowds every other, and 4 in RPBE), though two of those were only a Cu precursor's own decomposition. The count stayed at 13 until more of nitrogen's steps were added, which made it 14, but that came after these results had been seen, so the gain is no test. It grew the metal in just 2 of 12 more that had been set aside as poorer tests. It grew a conducting nitride in 2 of 10 that did, and only from 450 °C. Of 28 that gave an oxide, another nitride or nothing, it wrongly grew the conductor in 11 (4 with that crowding), and nothing in 14. With O₂ or O₃ as the only co-reactant, all 12 processes of Co, Cu, Ni and W really gave oxides, but it gave the metal in 7. It was off by a mean 122 K (23% of the absolute temperature; +89 K with its sign) in 11 lowest reported temperatures of growth, most of all on the nitrides, against 79 K for guessing their median. In 11 temperatures of decomposition, many only bounds and none on Cu or Ni, it was off by 264 K (51%; +264 K), or 135 K (26%; +84 K) with graphite, against 66 K. Those figures count as 650 °C the 2 that didn't grow below that, and the 7 that didn't decompose (1 with graphite)."], "members": [{"member": "NiSi(010)", "note": "Any metal from the precursor by itself grows at this compound face's rates, though it would soon cover the face, so such growth may be false. As the precursor lands, a ligand already lets go of much of its hold on the metal, so its binding includes that, and its first barriers aren't those of the whole molecule. Whether a search finds such a form is partly chance, and can make similar precursors' binding differ by over 2 eV. The precursor's carbon has no sink in the model's main runs, so any that stays shuts the face, and limits the growth by assumption. A lack of deposition by the precursor alone, or a window's upper end, is therefore no sign that it's stable. In the other limit, if its carbon can also become graphite with no barrier, which may be too easy, the precursor alone first goes on depositing at 150 °C in rev-vdW-DF2. Only bare C atoms and chains become graphite, so any other fragments can jam the face, and delay that by over 100 K. At 200 °C in r²SCAN+rVV10, where no growth is given, Ni starts to deposit within 200 more cycles, though perhaps not as the pure film. A functional was run so long at one temperature at most, so growth may start late at others too. Near or below the simulated amounts of Ni*, DFT's layers rebuild the face or react, so their saturation is unsure, and a real face may go on reacting.", "rev-vdW-DF2": 0.0, "r²SCAN+rVV10": 0.0, "optB88-vdW": 0.0, "RPBE": 0.0}, {"member": "NiSi(111)", "note": "Any metal from the precursor by itself grows at this compound face's rates, though it would soon cover the face, so such growth may be false. The precursor's carbon has no sink in the model's main runs, so any that stays shuts the face, and limits the growth by assumption. A lack of deposition by the precursor alone, or a window's upper end, is therefore no sign that it's stable. In the other limit, if its carbon can also become graphite with no barrier, which may be too easy, the precursor alone first goes on depositing at 325 °C in rev-vdW-DF2. Only bare C atoms and chains become graphite, so any other fragments can jam the face, and delay that by over 100 K. At 275 °C in RPBE, where no growth is given, Ni starts to deposit within 200 more cycles, though perhaps not as the pure film. A functional was run so long at one temperature at most, so growth may start late at others too.", "rev-vdW-DF2": 0.0, "r²SCAN+rVV10": 0.0, "optB88-vdW": 0.0, "RPBE": 0.0}, {"member": "NiSi₂(111)", "note": "Any metal from the precursor by itself grows at this compound face's rates, though it would soon cover the face, so such growth may be false. The precursor's carbon has no sink in the model's main runs, so any that stays shuts the face, and limits the growth by assumption. A lack of deposition by the precursor alone, or a window's upper end, is therefore no sign that it's stable. In the other limit, if its carbon can also become graphite with no barrier, which may be too easy, the precursor alone first goes on depositing at 250 °C in rev-vdW-DF2. Only bare C atoms and chains become graphite, so any other fragments can jam the face, and delay that by over 100 K. Growth counts as self-limited at 300 °C in optB88-vdW, though it's unlimited at a lower temperature. Only thresholds tell the two apart, so it may still rise in step with the dose. At 225 °C in RPBE, where no growth is given, Ni starts to deposit within 200 more cycles, though perhaps not as the pure film. A functional was run so long at one temperature at most, so growth may start late at others too. Near or below the simulated amounts of Ni* and CH2CHCH2*, DFT's layers rebuild the face or react, so their saturation is unsure, and a real face may go on reacting.", "rev-vdW-DF2": 0.0, "r²SCAN+rVV10": 0.0, "optB88-vdW": 0.0, "RPBE": 0.0}, {"member": "δ-Ni₂Si(100)", "note": "With shared crowding, 0 K. The precursor's own deposition leaves 0 K of rev-vdW-DF2's window if its carbon can also become graphite with no barrier. At 175 °C rev-vdW-DF2 favours solid C after Ni(CH2CHCH2)2, by 1.37 eV an atom; and C after Si2Cl6, by 1.07 eV an atom. The model keeps such atoms on top, for another dose to remove, so a real film may be less pure, or that solid. Any metal from the precursor by itself grows at this compound face's rates, though it would soon cover the face, so such growth may be false. At 200 °C in optB88-vdW the deposit rises in step with the precursor's dose, though the precursor alone deposits almost nothing. That run has only the shared steps, and may crowd the precursor's own O, N or Si differently, so either result may be false. As the precursor lands, a ligand already lets go of much of its hold on the metal, so its binding includes that, and its first barriers aren't those of the whole molecule. Whether a search finds such a form is partly chance, and can make similar precursors' binding differ by over 2 eV. The precursor's carbon has no sink in the model's main runs, so any that stays shuts the face, and limits the growth by assumption. A lack of deposition by the precursor alone, or a window's upper end, is therefore no sign that it's stable. In the other limit, if its carbon can also become graphite with no barrier, which may be too easy, the precursor alone first goes on depositing at 125 °C in rev-vdW-DF2. Only bare C atoms and chains become graphite, so any other fragments can jam the face, and delay that by over 100 K. In rev-vdW-DF2 at 175 °C more of the metal goes into Ni31Si12 than into Ni2Si. It counts as the film because the whole deposit is within 9 at.% of its composition. Growth counts as self-limited at 150 to 175 °C in optB88-vdW, though it's unlimited at a lower temperature. Only thresholds tell the two apart, so it may still rise in step with the dose.", "rev-vdW-DF2": 25.0, "r²SCAN+rVV10": 0.0, "optB88-vdW": 25.0, "RPBE": 0.0}], "agreement": {"margin": 25.0, "all methods but RPBE": {"on_each_member's_sign": {"agree": 0, "disagree": 0, "too_close_to_tell": 4}, "on_each_pair's_order": {"agree": 0, "disagree": 0, "too_close_to_tell": 6}}, "all methods": {"on_each_member's_sign": {"agree": 0, "disagree": 0, "too_close_to_tell": 4}, "on_each_pair's_order": {"agree": 0, "disagree": 0, "too_close_to_tell": 6}}, "r²SCAN+rVV10 against rev-vdW-DF2": {"on_each_member's_sign": {"agree": 0, "disagree": 0, "too_close_to_tell": 4}, "on_each_pair's_order": {"agree": 0, "disagree": 0, "too_close_to_tell": 6}, "mean_difference": -6.25, "mean_absolute_difference_as_percent_of_the_mean_size": null, "mean_absolute_difference_in_changes_between_members_as_percent_of_their_mean_size": null}, "optB88-vdW against rev-vdW-DF2": {"on_each_member's_sign": {"agree": 0, "disagree": 0, "too_close_to_tell": 4}, "on_each_pair's_order": {"agree": 0, "disagree": 0, "too_close_to_tell": 6}, "mean_difference": 0.0, "mean_absolute_difference_as_percent_of_the_mean_size": null, "mean_absolute_difference_in_changes_between_members_as_percent_of_their_mean_size": null}, "RPBE against rev-vdW-DF2": {"on_each_member's_sign": {"agree": 0, "disagree": 0, "too_close_to_tell": 4}, "on_each_pair's_order": {"agree": 0, "disagree": 0, "too_close_to_tell": 6}, "mean_difference": -6.25, "mean_absolute_difference_as_percent_of_the_mean_size": null, "mean_absolute_difference_in_changes_between_members_as_percent_of_their_mean_size": null}}}]}